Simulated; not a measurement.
{"material": "Cmc2₁ Si₂N₂O(110) on Pm-3m SrMnO₃(111)", "family": "junctions of semiconductors and insulators", "design": {"substrate": "SrMnO3", "film": "Si2N2O", "fit": 1}, "method": "One abrupt interface between two stoichiometric slabs in vacuum, at 0 K, with the film strained to the substrate. Indices are on the axes of each space group's standard setting. Each crystal was relaxed beforehand in r²SCAN+rVV10 in VASP. The learned potential PET-MAD ranked its faces and endings, and with D3 chose the arrangement, and but for magnetic metals and some other magnets set the film's thinning and inner displacements and each slab's far face, which DFT holds as they are. r²SCAN+rVV10 in our DFT code (PAW, 480 eV, dipole correction) relaxed up to 6 Å on each side of the interface, and the same atoms of each slab alone, for up to three pairs of endings. The values are those of the pair with the highest work of separation less the cost of its two cuts, which is the potential's less what the bare slabs gain in DFT. Band edges are those of the unstrained bulk crystals in HSE06, plus any spin–orbit shift from r²SCAN in VASP, lined up by the atoms' potentials in each slab's middle, and followed to the interface along any field there.", "check_against_measurements": {"summary": "The valence offsets were compared with published measurements on 103 pairs, whatever face was measured, and the conduction offsets on 40, many of them derived from measured gaps. They were 0.91 and 0.93 eV off (root mean square). Half of the valence offsets were within 0.38 eV, but 19 missed by over 1 eV, and the worst by 3.9 eV. Sorted afterwards, those with a face that is said to be made neutral by a partly filled plane, or with a warning of a field, did no better than predicting no change, and those with a gap of over 6 eV were about 1.2 eV off. The work and the dipole are unchecked. About a fifth of the library was added after this comparison: most of its magnets, ordered alloys and semimetals, every crystal of over 24 atoms, and those with Pr, Nd or a noble gas.", "properties": {"valence offset": {"bar": "missed, with a mean error in a change of 0.92 eV, against a bar of 0.35 and 1.76 for predicting no change", "least_change_taken_as_resolved": "0.95 eV"}, "conduction offset": {"bar": "missed, with a mean error in a change of 0.70 eV, against a bar of 0.35 and 1.42 for predicting no change", "least_change_taken_as_resolved": "0.95 eV"}}}, "known_limit": "Our DFT code often warns that a k-mesh, which is shifted off Γ, lacks the crystal's symmetry. For 107 bulk crystals with that warning, the HSE06 gaps were within 0.1 eV of VASP's. Its effect on the slabs is untested.", "warnings": ["HSE06 can miss a magnet's gap by over 1 eV. It makes those of iron(III)'s and chromium(III)'s oxides too wide, and those of manganese(II)'s compounds too narrow.", "Nothing tests how far the two crystals would react in time, or whether this interface could be grown. Other faces, endings or oxygen contents can give very different values."], "caution": "Some of these results are doubtful; see the notes after them.", "substrate": {"formula": "SrMnO3", "space_group": "Pm-3m", "lattice_lengths_A": [3.789, 3.789, 3.789], "face": "(111)", "cells_in_the_ending": 2, "outer_planes_before_relaxing": "O₂, Mn₂ at 1.1 Å, Sr₂O₆ at 2.2 Å", "on_the_relaxed_bare_face": "each element's outermost atom lies at a depth of 0.0 Å for O, 0.2 Å for Sr and 1.5 Å for Mn", "space_group_note": "The group is that without the spins. The cell was relaxed in a magnetic order of lower symmetry.", "hse06_gap_eV": 1.95, "r2scan_rvv10_gap_without_spin_orbit_coupling_eV": 0.97, "spin_orbit_coupling_included": false, "bare_ionisation_energy_eV": 5.6, "bare_electron_affinity_eV": 3.65}, "film": {"formula": "Si2N2O", "space_group": "Cmc2_1", "lattice_lengths_A": [8.874, 5.489, 4.849], "face": "(110)", "cells_in_the_ending": 1, "outer_planes_before_relaxing": "SiN, O at 0.6 Å, N at 1.2 Å, Si₂ at 1.6 Å", "on_the_relaxed_bare_face": "each element's outermost atom lies at a depth of 0.0 Å for N, 0.4 Å for Si and 0.6 Å for O", "note": "The lattice lengths are the unstrained crystal's, and the bare levels the strained film's.", "hse06_gap_eV": 6.65, "r2scan_rvv10_gap_without_spin_orbit_coupling_eV": 5.54, "spin_orbit_coupling_included": false, "bare_ionisation_energy_eV": 7.83, "bare_electron_affinity_eV": 1.18}, "fit": "2 cells of Si₂N₂O(110) on 2 of SrMnO₃(111), with [1-10] along [01-1], in 49.7 Å² and 190 atoms; the film is strained by +2.7% and −4.3% in the plane and −0.3% along its normal", "values": {"valence_offset_eV": 0.27, "conduction_offset_eV": 4.97, "work_of_separation_J_per_m2": 2.34, "shortest_distance_across_A": 1.61, "interface_dipole_eV": 2.5, "alignment": "staggered (type II), with the lower conduction edge in SrMnO₃ and the higher valence edge in Si₂N₂O"}, "standard_errors": {}, "definitions": {"valence_offset_eV": "The film's valence edge less the substrate's.", "conduction_offset_eV": "The film's conduction edge less the substrate's.", "work_of_separation_J_per_m2": "The energy to part the interface into two relaxed slabs, with the film still strained.", "shortest_distance_across_A": "The shortest distance between an atom of the substrate and one of the film.", "interface_dipole_eV": "How far joining raises the film's levels against the substrate's, from where a common vacuum level puts them."}, "search": ["the learned potential PET-MAD, with D3's dispersion, relaxed 64 placings of 2 pairs of endings, and has a work of separation of 1.82 J/m² for this one", "SrMnO₃(111) is made neutral by a partly filled outer plane, and ends, before relaxing and in 2 cells of its face, in O₂, Mn₂ at 1.1 Å, Sr₂O₆ at 2.2 Å", "Si₂N₂O ends, before relaxing and in one cell of its face, in SiN, O at 0.6 Å, N at 1.2 Å, Si₂ at 1.6 Å", "the potential has no spin, and was given Ge in place of Mn"], "other_endings": ["in the same DFT with SrMnO₃ ending in Sr₂O₄, Mn₂ at 1.1 Å, Sr₂O₆ at 2.2 Å, which ranks 0.44 J/m² behind: valence offset +0.65 eV, conduction offset +5.35 eV, dipole +2.88 eV and work of separation 2.19 J/m², with a bare ionisation energy of 5.60 eV for SrMnO₃ and Si–O nearest across (its joined cell's furthest atom, of Sr, moved 0.90 Å; less sure, for next to no gap in the joined cell, states deep in a bare slab's gap and a rearranged bare slab)"], "bonding": "shortest distance across 1.61 Å (Si–O, the film's atom first); contacts within 1.17 times their covalent radii and 0.7 Å of both atoms' shortest: Si–O 4.0 per nm² at 1.61–1.64 Å, N–Mn 4.0 per nm² at 2.03–2.10 Å", "magnetism": ["bulk SrMnO₃ is antiferromagnetic, with 2.7 µB on Mn, which came lowest from 4 collinear starts in VASP's r²SCAN before it was relaxed, by 11 meV for each magnetic atom; longer and non-collinear orders weren't tried, and the real crystal's may differ", "in our DFT code's spheres, which differ from VASP's, its magnetic atoms nearest the interface have 2.3 to 2.4 µB on Mn, against 1.4 to 2.0 µB on Mn at the bare face; inside the slab they have 2.4 µB on Mn", "SrMnO₃'s cells are counted as magnetic ones, and its slab's moments needn't cancel", "SrMnO₃'s edges leave out spin–orbit coupling", "with spins started as in the bulk, the joined cell has −6.0 µB, and its parts −4.0"], "moments_of_the_structures_atoms_bohr_magnetons": [-0.0, -0.05, -0.05, -0.0, -0.06, -0.01, -2.07, -2.3, 0.11, -0.05, -0.07, -0.0, -0.06, 0.06, 0.06, -0.0, 2.18, 2.26, -0.0, 0.05, -0.0, 0.01, 0.0, -0.01, 0.02, 0.01, -2.41, -2.41, 0.0, -0.0, 0.0, 0.0, -0.01, -0.0, 0.0, -0.0, 2.38, 2.37, -0.0, 0.0, 0.0, 0.0, -0.0, 0.0, 0.0, 0.0, -2.39, -2.39, -0.0, -0.0, 0.0, 0.0, 0.0, -0.0, 0.0, -0.0, 2.38, 2.38, 0.0, -0.0, 0.0, 0.0, -0.0, -0.0, 0.0, 0.0, -2.38, -2.38, 0.0, -0.0, 0.0, -0.0, 0.0, -0.0, -0.0, -0.0, 2.38, 2.38, 0.0, 0.0, 0.01, -0.0, 0.0, 0.0, -0.0, 0.01, -2.37, -2.37, -0.02, 0.01, -0.01, -0.0, 0.0, -0.01, 0.01, -0.0, 2.32, 2.3, -0.0, 0.03, 0.0, -0.02, -0.0, 0.01, -0.03, 0.01, -2.33, -2.36, -0.0, -0.02, 0.0, -0.0, -0.0, 0.0, -0.0, -0.0, 0.0, -0.0, 0.0, 0.0, 0.0, 0.0, -0.0, 0.0, 0.0, -0.0, 0.0, 0.0, -0.0, 0.0, 0.0, -0.0, 0.0, -0.0, -0.0, -0.0, -0.0, 0.0, -0.0, 0.0, 0.0, -0.0, 0.0, -0.0, -0.0, 0.0, -0.0, -0.0, -0.0, 0.0, 0.0, 0.0, -0.0, 0.0, -0.0, 0.0, 0.0, -0.0, -0.0, 0.0, -0.0, 0.0, 0.0, 0.0, 0.0, -0.0, -0.0, 0.0, 0.0, 0.0, 0.0, -0.0, 0.0, 0.0, 0.0, -0.0, -0.0, 0.0, -0.0, 0.0, 0.0, -0.0, 0.01, -0.0, -0.0, -0.0, -0.0, -0.0, -0.0, 0.05], "structure": {"cell_A": [[2.679, 4.64, 0.0], [-8.037, 4.64, 0.0], [0.0, 0.0, 56.0]], "symbols": "Sr O O Sr O O Mn Mn O O O Sr O O O Sr Mn Mn Sr O O O Sr O O O Mn Mn O O O Sr O O O Sr Mn Mn Sr O O O Sr O O O Mn Mn O O O Sr O O O Sr Mn Mn Sr O O O Sr O O O Mn Mn O O O Sr O O O Sr Mn Mn Sr O O O Sr O O O Mn Mn O O O Sr O O O Sr Mn Mn Sr O O O Sr O O O Mn Mn O O N Si O N Si Si N O Si N N Si O N Si Si N O Si N N Si O N Si Si N O Si N N Si O N Si Si N O Si N N Si O N Si Si N O Si N N Si O N Si Si N O Si N N Si O N Si Si N O Si N N Si O N Si Si N O Si N", "substrate_atoms": 110, "positions_from_the_learned_potential_A": [[-0.2, 0.28, 7.14], [0.03, 4.68, 7.28], [-1.34, 2.37, 7.28], [-2.44, 4.54, 7.09], [-4.18, 2.43, 7.28], [-5.83, 6.07, 6.85], [-5.38, 6.21, 8.47], [-2.77, 1.64, 8.03], [-1.24, 0.77, 9.48], [-5.22, 7.86, 9.08], [-6.65, 5.49, 9.47], [-0.08, 3.2, 9.3], [-3.94, 5.4, 9.09], [-2.68, 3.12, 9.47], [-1.34, 5.43, 9.47], [-5.25, 3.05, 9.41], [-0.02, 0.05, 10.54], [-2.62, 4.62, 10.5], [-5.37, 6.19, 11.69], [-4.05, 8.48, 11.56], [0.01, 1.52, 11.7], [1.35, 3.79, 11.57], [-2.65, 1.54, 11.53], [-1.34, 3.87, 11.65], [-2.74, 6.2, 11.57], [-4.07, 3.92, 11.56], [-5.36, 3.09, 12.7], [-0.0, 3.09, 12.7], [1.34, 2.32, 13.8], [-5.36, 4.64, 13.8], [-4.02, 6.96, 13.8], [-8.04, 4.64, 13.8], [-4.02, 2.32, 13.8], [-0.0, 4.64, 13.8], [-1.34, 2.32, 13.8], [-2.68, 4.64, 13.8], [-5.36, 6.19, 14.89], [-2.68, 1.55, 14.89], [-5.36, 3.09, 15.98], [-4.02, 5.41, 15.98], [-5.36, 7.73, 15.98], [-6.7, 5.41, 15.98], [-0.0, 3.09, 15.98], [1.34, 5.41, 15.98], [-2.68, 3.09, 15.98], [-1.34, 5.41, 15.98], [-2.68, 4.64, 17.08], [0.0, 0.0, 17.08], [-6.7, 3.87, 18.17], [-2.68, 6.19, 18.17], [-4.02, 3.87, 18.17], [-5.36, 6.19, 18.17], [-1.34, 3.87, 18.17], [0.0, 1.55, 18.17], [1.34, 3.87, 18.17], [-2.68, 1.55, 18.17], [-5.36, 3.09, 19.27], [-0.0, 3.09, 19.27], [-2.68, 4.64, 20.36], [-4.02, 2.32, 20.36], [-5.36, 4.64, 20.36], [-4.02, 6.96, 20.36], [0.0, 0.0, 20.36], [1.34, 2.32, 20.36], [-0.0, 4.64, 20.36], [-1.34, 2.32, 20.36], [-2.68, 1.55, 21.45], [-5.36, 6.19, 21.45], [-4.02, 5.41, 22.55], [-2.68, 3.09, 22.55], [-1.34, 5.41, 22.55], [-5.36, 3.09, 22.55], [-1.34, 0.77, 22.55], [-5.36, 7.73, 22.55], [-6.7, 5.41, 22.55], [-0.0, 3.09, 22.55], [-2.68, 4.64, 23.64], [0.0, 0.0, 23.64], [-2.68, 1.55, 24.73], [-1.34, 3.87, 24.73], [-2.68, 6.19, 24.73], [-4.02, 3.87, 24.73], [-5.36, 6.19, 24.73], [-6.7, 3.87, 24.73], [0.0, 1.55, 24.73], [1.34, 3.87, 24.73], [0.03, 3.08, 25.84], [-2.65, 7.71, 25.83], [-1.34, 6.82, 26.81], [0.06, 4.64, 27.0], [-1.28, 2.33, 27.0], [-2.66, 4.63, 26.85], [-6.57, 7.04, 26.84], [-5.33, 4.59, 27.01], [-4.0, 6.92, 27.03], [0.0, 0.01, 26.88], [0.0, 6.17, 28.09], [-5.35, 6.17, 28.07], [0.12, 3.24, 29.1], [-1.4, 0.83, 29.32], [-3.06, 3.14, 28.82], [-1.49, 5.37, 29.17], [-2.76, 7.58, 29.1], [-4.08, 5.47, 29.34], [-5.37, 7.89, 29.3], [-6.91, 5.7, 28.86], [-7.83, 4.84, 30.13], [-2.78, 4.38, 30.05], [-6.07, 4.43, 30.8], [-1.51, 3.24, 30.76], [-2.24, 1.51, 49.15], [1.54, 5.06, 48.71], [1.29, 3.48, 48.6], [0.2, 1.03, 47.92], [-6.49, 4.64, 47.71], [0.38, 2.68, 47.47], [-1.16, 3.34, 47.17], [-0.14, 5.86, 46.51], [-5.17, 6.99, 46.06], [1.24, 2.84, 45.99], [-0.69, 4.14, 44.49], [0.55, 2.99, 44.43], [0.03, 1.53, 43.93], [1.71, 3.65, 43.34], [-5.02, 7.26, 43.01], [-0.8, 0.64, 42.84], [0.34, 5.91, 42.51], [-1.35, 3.78, 41.92], [-6.37, 4.92, 41.41], [0.04, 0.75, 41.34], [-1.87, 2.09, 39.85], [-0.64, 0.92, 39.78], [1.51, 4.1, 39.28], [0.51, 1.58, 38.68], [-6.21, 5.19, 38.35], [0.68, 3.21, 38.18], [-0.86, 3.84, 37.85], [-2.55, 1.71, 37.26], [-4.89, 7.48, 36.74], [1.51, 3.29, 36.67], [-0.34, 4.7, 35.25], [0.84, 3.49, 35.08], [0.39, 2.05, 34.45], [2.0, 4.16, 33.99], [-4.73, 7.75, 33.68], [-0.49, 1.14, 33.4], [-2.01, 1.87, 33.25], [-0.9, 4.34, 32.81], [-6.12, 5.34, 32.13], [0.26, 1.15, 31.85], [-6.26, 3.83, 49.15], [-2.48, 7.38, 48.71], [-2.73, 5.8, 48.6], [-3.81, 3.35, 47.92], [-2.47, 2.33, 47.71], [-3.64, 5.0, 47.47], [-5.17, 5.66, 47.17], [-4.15, 8.18, 46.51], [-1.15, 4.67, 46.06], [-2.78, 5.16, 45.99], [-4.71, 6.46, 44.49], [-3.47, 5.31, 44.43], [-3.99, 3.85, 43.93], [-2.31, 5.97, 43.34], [-1.0, 4.94, 43.01], [-4.82, 2.96, 42.84], [-3.68, 8.23, 42.51], [-5.37, 6.1, 41.92], [-2.35, 2.6, 41.41], [-3.98, 3.07, 41.34], [-5.89, 4.41, 39.85], [-4.66, 3.24, 39.78], [-2.51, 6.42, 39.28], [-3.51, 3.9, 38.68], [-2.2, 2.87, 38.35], [-3.34, 5.53, 38.18], [-4.88, 6.16, 37.85], [-6.57, 4.03, 37.26], [-0.87, 5.17, 36.78], [-2.48, 5.68, 36.7], [-4.43, 6.95, 35.18], [-3.13, 5.87, 35.12], [-3.59, 4.4, 34.61], [-1.96, 6.59, 34.04], [-0.64, 5.57, 33.8], [-4.47, 3.59, 33.47], [-6.07, 4.14, 33.37], [-5.12, 6.6, 32.54], [-2.0, 3.28, 32.29], [-3.57, 3.84, 32.0]], "relaxed_positions_A": [[-0.2, 0.28, 7.14], [0.03, 4.68, 7.28], [-1.34, 2.37, 7.28], [-2.44, 4.54, 7.09], [-4.18, 2.43, 7.28], [-5.83, 6.07, 6.85], [-5.38, 6.21, 8.47], [-2.77, 1.64, 8.03], [-1.24, 0.77, 9.48], [-5.22, 7.86, 9.08], [-6.65, 5.49, 9.47], [-0.08, 3.2, 9.3], [-3.94, 5.4, 9.09], [-2.68, 3.12, 9.47], [-1.34, 5.43, 9.47], [-5.25, 3.05, 9.41], [-0.02, 0.05, 10.54], [-2.62, 4.62, 10.5], [-5.37, 6.19, 11.69], [-4.05, 8.48, 11.56], [0.01, 1.52, 11.7], [1.35, 3.79, 11.57], [-2.65, 1.54, 11.53], [-1.34, 3.87, 11.65], [-2.74, 6.2, 11.57], [-4.07, 3.92, 11.56], [-5.36, 3.09, 12.7], [0.0, 3.09, 12.7], [1.34, 2.32, 13.8], [-5.36, 4.64, 13.8], [-4.02, 6.96, 13.8], [-8.04, 4.64, 13.8], [-4.02, 2.32, 13.8], [0.0, 4.64, 13.8], [-1.34, 2.32, 13.8], [-2.68, 4.64, 13.8], [-5.36, 6.19, 14.89], [-2.68, 1.55, 14.89], [-5.36, 3.09, 15.98], [-4.02, 5.41, 15.98], [-5.36, 7.73, 15.98], [-6.7, 5.41, 15.98], [0.0, 3.09, 15.98], [1.34, 5.41, 15.98], [-2.68, 3.09, 15.98], [-1.34, 5.41, 15.98], [-2.68, 4.64, 17.08], [0.0, 0.0, 17.08], [-6.7, 3.87, 18.17], [-2.68, 6.19, 18.17], [-4.02, 3.87, 18.17], [-5.36, 6.19, 18.17], [-1.34, 3.87, 18.17], [0.0, 1.55, 18.17], [1.34, 3.87, 18.17], [-2.68, 1.55, 18.17], [-5.36, 3.09, 19.27], [0.0, 3.09, 19.27], [-2.68, 4.64, 20.36], [-4.02, 2.32, 20.36], [-5.36, 4.64, 20.36], [-4.02, 6.96, 20.36], [0.0, 0.0, 20.36], [1.34, 2.32, 20.36], [0.0, 4.64, 20.36], [-1.34, 2.32, 20.36], [-2.68, 1.55, 21.45], [-5.36, 6.19, 21.45], [-4.02, 5.41, 22.55], [-2.68, 3.09, 22.55], [-1.34, 5.41, 22.55], [-5.36, 3.09, 22.55], [-1.34, 0.77, 22.55], [-5.36, 7.73, 22.55], [-6.7, 5.41, 22.55], [0.0, 3.09, 22.55], [-2.68, 4.64, 23.64], [0.0, 0.0, 23.64], [-2.68, 1.55, 24.73], [-1.34, 3.87, 24.73], [-2.68, 6.19, 24.73], [-4.02, 3.87, 24.73], [-5.36, 6.19, 24.73], [-6.7, 3.87, 24.73], [0.0, 1.55, 24.73], [1.34, 3.87, 24.73], [0.03, 3.08, 25.85], [-2.65, 7.71, 25.85], [-1.32, 6.84, 26.82], [0.05, 4.61, 26.97], [-1.29, 2.29, 27.01], [-2.67, 4.62, 26.85], [-6.59, 7.0, 26.84], [-5.32, 4.61, 27.01], [-3.97, 6.93, 26.97], [0.02, -0.0, 26.86], [0.01, 6.13, 28.09], [-5.32, 6.19, 28.08], [0.1, 3.22, 29.09], [-1.43, 0.81, 29.29], [-3.05, 3.16, 28.82], [-1.49, 5.36, 29.15], [-2.75, 7.57, 29.09], [-4.12, 5.46, 29.27], [-5.35, 7.85, 29.19], [-6.95, 5.68, 28.84], [-7.82, 4.82, 30.11], [-2.79, 4.36, 30.08], [-6.12, 4.45, 30.77], [-1.54, 3.18, 30.72], [-2.23, 1.52, 49.13], [1.54, 5.08, 48.7], [1.3, 3.5, 48.58], [0.21, 1.05, 47.9], [-6.48, 4.66, 47.69], [0.38, 2.7, 47.45], [-1.15, 3.36, 47.16], [-0.13, 5.88, 46.49], [-5.16, 7.01, 46.04], [1.24, 2.86, 45.98], [-0.68, 4.16, 44.48], [0.55, 3.0, 44.41], [0.03, 1.55, 43.91], [1.71, 3.67, 43.32], [-5.01, 7.28, 42.99], [-0.79, 0.66, 42.82], [0.34, 5.93, 42.49], [-1.35, 3.8, 41.9], [-6.36, 4.94, 41.39], [0.05, 0.77, 41.32], [-1.86, 2.1, 39.83], [-0.64, 0.93, 39.77], [1.51, 4.12, 39.26], [0.52, 1.59, 38.66], [-6.21, 5.21, 38.33], [0.69, 3.23, 38.17], [-0.85, 3.85, 37.84], [-2.54, 1.73, 37.24], [-4.88, 7.5, 36.72], [1.52, 3.32, 36.65], [-0.35, 4.71, 35.22], [0.85, 3.51, 35.07], [0.39, 2.06, 34.47], [2.0, 4.18, 33.96], [-4.73, 7.76, 33.66], [-0.48, 1.17, 33.4], [-2.02, 1.88, 33.24], [-0.89, 4.36, 32.74], [-6.14, 5.38, 32.12], [0.28, 1.22, 31.85], [-6.25, 3.84, 49.13], [-2.47, 7.4, 48.7], [-2.72, 5.82, 48.58], [-3.81, 3.37, 47.9], [-2.46, 2.34, 47.69], [-3.63, 5.02, 47.45], [-5.17, 5.68, 47.16], [-4.15, 8.2, 46.49], [-1.15, 4.69, 46.04], [-2.77, 5.18, 45.98], [-4.7, 6.48, 44.48], [-3.47, 5.32, 44.41], [-3.99, 3.87, 43.91], [-2.31, 5.99, 43.32], [-0.99, 4.96, 42.99], [-4.81, 2.98, 42.82], [-3.68, 8.25, 42.49], [-5.37, 6.12, 41.9], [-2.34, 2.62, 41.39], [-3.97, 3.09, 41.32], [-5.88, 4.42, 39.83], [-4.66, 3.25, 39.77], [-2.5, 6.44, 39.26], [-3.5, 3.91, 38.66], [-2.19, 2.89, 38.33], [-3.33, 5.55, 38.17], [-4.87, 6.17, 37.84], [-6.56, 4.05, 37.24], [-0.86, 5.19, 36.76], [-2.48, 5.69, 36.67], [-4.43, 6.96, 35.15], [-3.13, 5.87, 35.09], [-3.59, 4.4, 34.56], [-1.97, 6.58, 34.0], [-0.64, 5.57, 33.77], [-4.47, 3.59, 33.45], [-6.07, 4.15, 33.32], [-5.09, 6.61, 32.49], [-2.0, 3.28, 32.26], [-3.57, 3.88, 31.97]], "largest_force_eV_per_A": 0.078}, "notes_on_the_results": {"warnings": ["Alone, the slab of SrMnO₃ has states deep in its gap, as a face that isn't fully reconstructed does. Its bare levels, the dipole and the work may therefore be far from a real surface's, and so may the line-up where the crystals hardly bond.", "The joined cell has rearranged, moving an atom of O in SrMnO₃ by 2.6 Å, and another search could end elsewhere.", "Alone, the slab of SrMnO₃ has rearranged, moving an atom of Sr by 2.8 Å. Its bare levels are that slab's, and the work is measured against it."]}, "run_times": ["structure search with the learned potential PET-MAD and D3 (190 atoms): 1,504 s on 16 vCPUs (AMD EPYC).", "r²SCAN+rVV10 potentials and edges of a bulk crystal in our DFT code, 2 runs (10 atoms): 9 to 12 s each on 16 vCPUs (AMD EPYC).", "HSE06 band edges of a bulk crystal in our DFT code, 2 runs (10 atoms): 7 to 10 s each on 16 vCPUs (AMD EPYC).", "r²SCAN+rVV10 relaxation of a slab in our DFT code, 6 runs (80 to 190 atoms): 36 to 3,812 s each on 16 vCPUs (AMD EPYC, Intel Xeon).", "r²SCAN+rVV10 single point of a slab in our DFT code, 5 runs (80 to 190 atoms): 16 to 712 s each on 16 vCPUs (AMD EPYC, Intel Xeon)."]}